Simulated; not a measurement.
{"material": "I4/m Hf₅Te₄(110) on I4₁/a SrMoO₄(001)", "family": "metals on semiconductors and insulators", "design": {"substrate": "SrMoO4", "film": "Hf5Te4", "fit": 1}, "method": "One abrupt interface between two stoichiometric slabs in vacuum, at 0 K, with the film strained to the substrate. Indices are on the axes of each space group's standard setting. Each crystal was relaxed beforehand in r²SCAN+rVV10 in VASP. The learned potential PET-MAD ranked its faces and endings, and with D3 chose the arrangement, and but for magnetic metals and some other magnets set the film's thinning and inner displacements and each slab's far face, which DFT holds as they are. r²SCAN+rVV10 in our DFT code (PAW, 480 eV, dipole correction) relaxed up to 6 Å on each side of the interface, and the same atoms of each slab alone, for up to three pairs of endings. The values are those of the pair with the highest work of separation less the cost of its two cuts, which is the potential's less what the bare slabs gain in DFT. Band edges are those of the unstrained bulk crystals in HSE06, plus any spin–orbit shift from r²SCAN in VASP, lined up by the atoms' potentials in each slab's middle, and followed to the interface along any field there.", "check_against_measurements": {"summary": "The barriers were compared with published measurements on 249 pairs, whatever face was measured and with a pair's two barriers related by its measured gap, and were 0.45 eV off for electrons and 0.53 for holes (root mean square), with the largest misses on wide gaps. Their differences between two substrates under one metal beat predicting none, though for electrons only narrowly without the gaps of over 5 eV, but those between two metals on one substrate didn't: they were 0.44 eV off against 0.38, though 70% of those measured at 0.2 eV or more had the right sign. The works were compared with those of 62 pairs, mostly from liquid drops on ceramics or glass and then raised by 28% (the median by which the solid metals' calculated surface energies exceed their liquids' measured surface tensions), and were 0.76 J/m² too high on average, most of all on nitrides, SiC and diamond, and their differences were worse than predicting none (1.04 against 0.54 J/m²). The dipole is unchecked. Where two metals' barriers were calculated to differ by 0.65 eV or more, the measured difference was typically a third of that, so a ranking of metals is the calculation's, and may not hold in real contacts. The 25 electron barriers that were calculated at 0.6 eV or less, with 1.5 eV or more for holes, were 0.5 eV too low on average. About a fifth of the library was added after this comparison: most of its magnets, ordered alloys and semimetals, every crystal of over 24 atoms, and those with Pr, Nd or a noble gas. Eleven electron barriers with those metals, seven of them Cr's, were then 0.77 eV off, or 0.43 without Cr on BN, which was 2.2 eV too low. Three more were stopped unfinished.", "properties": {"electron barrier": {"bar": "missed, with an error in a change of substrate of 0.63 eV, against a bar of 0.40 and 1.31 for predicting no change", "least_change_taken_as_resolved": "0.65 eV"}, "hole barrier": {"bar": "missed, with an error in a change of substrate of 0.80 eV, against a bar of 0.40 and 1.71 for predicting no change", "least_change_taken_as_resolved": "0.8 eV"}}, "failed": {"a barrier's change between two metals on one substrate": "an error of 0.44 eV, against a bar of 0.40 and 0.38 for predicting no change", "work of separation": "an error in a change of 1.04 J/m², against a bar of 0.45 and 0.54 for predicting no change"}}, "known_limit": "Against measurements of liquid metals on crystals with a gap, this method's works of separation did worse than predicting no change. They are those of ideal, clean faces, and can be many times the measured ones, above all on diamond, SiC and nitrides. Our DFT code often warns that a k-mesh, which is shifted off Γ, lacks the crystal's symmetry. For 107 bulk crystals with that warning, the HSE06 gaps were within 0.1 eV of VASP's. Its effect on the slabs is untested.", "warnings": ["Nothing tests how far the two crystals would react in time, or whether this interface could be grown. Other faces, endings or oxygen contents can give very different values."], "substrate": {"formula": "SrMoO4", "space_group": "I4_1/a", "lattice_lengths_A": [5.392, 5.392, 11.893], "face": "(001)", "cells_in_the_ending": 1, "outer_planes_before_relaxing": "O₂, SrMo at 1.0 Å, O₂ at 2.0 Å, O₂ at 3.0 Å", "on_the_relaxed_bare_face": "each element's outermost atom lies at a depth of 0.0 Å for O, 1.0 Å for Sr and 1.0 Å for Mo", "hse06_gap_eV": 5.18, "r2scan_rvv10_gap_without_spin_orbit_coupling_eV": 4.1, "spin_orbit_coupling_included": true, "bare_ionisation_energy_eV": 8.2, "bare_electron_affinity_eV": 3.02}, "film": {"formula": "Hf5Te4", "space_group": "I4/m", "lattice_lengths_A": [10.664, 10.664, 3.773], "face": "(110)", "cells_in_the_ending": 1, "outer_planes_before_relaxing": "HfTe, Te at 0.8 Å, Hf at 2.1 Å, Hf at 2.5 Å", "on_the_relaxed_bare_face": "each element's outermost atom lies at a depth of 0.0 Å for Te and 0.4 Å for Hf", "note": "The lattice lengths are the unstrained crystal's, and the bare levels the strained film's.", "bare_work_function_eV": 3.53}, "fit": "4 cells of Hf₅Te₄(110) on 4 of SrMoO₄(001), with [001] along [110], in 116.3 Å² and 240 atoms; the film is strained by +1.1% and +1.0% in the plane and −0.7% along its normal", "values": {"electron_barrier_eV": 0.55, "hole_barrier_eV": 4.63, "work_of_separation_J_per_m2": 0.87, "shortest_distance_across_A": 1.98, "interface_dipole_eV": -0.04}, "standard_errors": {}, "definitions": {"electron_barrier_eV": "The substrate's conduction edge less the Fermi level.", "hole_barrier_eV": "The Fermi level less the substrate's valence edge.", "work_of_separation_J_per_m2": "The energy to part the interface into two relaxed slabs, with the film still strained.", "shortest_distance_across_A": "The shortest distance between an atom of the substrate and one of the film.", "interface_dipole_eV": "How far joining raises the film's levels against the substrate's, from where a common vacuum level puts them."}, "search": ["the learned potential PET-MAD, with D3's dispersion, relaxed 32 placings, and has a work of separation of 0.99 J/m² for this one", "SrMoO₄ ends, before relaxing and in one cell of its face, in O₂, SrMo at 1.0 Å, O₂ at 2.0 Å, O₂ at 3.0 Å", "Hf₅Te₄ ends, before relaxing and in one cell of its face, in HfTe, Te at 0.8 Å, Hf at 2.1 Å, Hf at 2.5 Å"], "other_endings": [], "bonding": "shortest distance across 1.98 Å (Hf–O, the film's atom first); contacts within 1.17 times their covalent radii and 0.7 Å of both atoms' shortest: Hf–O 3.4 per nm² at 1.98–2.03 Å, Te–Sr 3.4 per nm² at 3.56–3.67 Å", "structure": {"cell_A": [[5.392, 5.392, 0.0], [-10.783, 10.783, 0.0], [0.0, 0.0, 48.0]], "symbols": "O O Sr Mo O O O O Sr Mo O O O O Sr Mo O O O O Sr Mo O O O O Sr Mo O O O O Sr Mo O O O O Sr Mo O O O O Sr Mo O O O O Sr Mo O O O O Sr Mo O O O O Sr Mo O O O O Sr Mo O O O O Sr Mo O O O O Sr Mo O O O O Sr Mo O O O O Sr Mo O O O O Sr Mo O O O O Sr Mo O O O O Sr Mo O O O O Sr Mo O O O O Sr Mo O O O O Sr Mo O O O O Sr Mo O O O O Sr Mo O O O O Sr Mo O O O O Sr Mo O O O O Sr Mo O O O O Sr Mo O O Te Hf Te Hf Hf Hf Te Hf Te Te Hf Te Hf Hf Hf Te Hf Te Te Hf Te Hf Hf Hf Te Hf Te Te Hf Te Hf Hf Hf Te Hf Te Te Hf Te Hf Hf Hf Te Hf Te Te Hf Te Hf Hf Hf Te Hf Te Te Hf Te Hf Hf Hf Te Hf Te Te Hf Te Hf Hf Hf Te Hf Te", "substrate_atoms": 168, "positions_from_the_learned_potential_A": [[-4.56, 9.61, 6.83], [-0.84, 6.58, 6.83], [-2.7, 8.09, 7.8], [-0.0, 10.79, 7.82], [-1.29, 9.93, 8.74], [-4.1, 6.24, 8.74], [-4.12, 8.88, 9.76], [-1.27, 7.3, 9.76], [-2.7, 10.78, 10.73], [-0.0, 8.09, 10.72], [-0.76, 9.35, 11.71], [-4.63, 6.83, 11.71], [-1.93, 6.82, 12.73], [-3.46, 9.36, 12.73], [-0.0, 10.78, 13.71], [-2.7, 8.09, 13.71], [-3.97, 7.33, 14.69], [-1.42, 8.85, 14.69], [-1.42, 6.15, 15.7], [-3.97, 10.02, 15.7], [-0.0, 8.09, 16.68], [-2.7, 10.78, 16.68], [-3.46, 6.66, 17.66], [-1.93, 9.51, 17.66], [-4.63, 9.51, 18.67], [-0.76, 6.66, 18.67], [-2.7, 8.09, 19.65], [-0.0, 10.78, 19.65], [-1.27, 10.02, 20.63], [-4.12, 6.15, 20.63], [-4.13, 8.92, 21.59], [-1.27, 7.43, 21.85], [-2.68, 10.81, 22.53], [0.02, 8.14, 22.82], [-0.79, 9.34, 23.94], [-4.47, 6.92, 23.5], [-1.77, 6.98, 24.96], [-3.44, 9.54, 24.59], [-5.03, 5.82, 25.52], [-2.24, 8.63, 25.51], [-3.41, 8.01, 26.87], [-1.29, 9.76, 26.76], [-4.56, 15.0, 6.83], [-6.23, 6.58, 6.83], [-2.7, 13.48, 7.8], [-5.4, 10.79, 7.82], [-6.68, 9.93, 8.74], [-4.1, 11.63, 8.74], [-4.12, 14.27, 9.76], [-6.66, 7.3, 9.76], [-8.09, 10.78, 10.73], [-5.39, 8.09, 10.72], [-6.15, 9.35, 11.71], [-4.63, 12.22, 11.71], [-1.93, 12.21, 12.73], [-8.85, 9.36, 12.73], [-5.39, 10.78, 13.71], [-2.7, 13.48, 13.71], [-3.97, 12.72, 14.69], [-6.82, 8.85, 14.69], [-1.42, 11.54, 15.7], [-9.36, 10.02, 15.7], [-5.39, 8.09, 16.68], [-8.09, 10.78, 16.68], [-3.46, 12.06, 17.66], [-7.33, 9.51, 17.66], [-4.63, 14.9, 18.67], [-6.15, 6.66, 18.67], [-2.7, 13.48, 19.65], [-5.39, 10.78, 19.65], [-6.66, 10.02, 20.63], [-4.12, 11.54, 20.63], [-4.11, 14.21, 21.68], [-6.63, 7.33, 21.6], [-8.11, 10.74, 22.61], [-5.38, 8.13, 22.55], [-6.17, 9.37, 23.57], [-4.64, 12.18, 23.62], [-1.73, 12.19, 24.41], [-8.96, 9.3, 24.69], [-5.4, 10.68, 25.59], [-2.64, 13.34, 25.43], [-3.7, 12.34, 26.4], [-6.78, 8.68, 26.42], [0.83, 4.21, 6.83], [-6.23, 11.97, 6.83], [2.69, 2.7, 7.8], [5.39, 5.39, 7.82], [4.1, 4.54, 8.74], [-9.5, 11.63, 8.74], [1.27, 3.49, 9.76], [-6.66, 12.69, 9.76], [2.69, 5.39, 10.73], [-5.39, 13.48, 10.72], [-6.15, 14.74, 11.71], [0.76, 1.44, 11.71], [-7.33, 12.21, 12.73], [1.93, 3.97, 12.73], [5.39, 5.39, 13.71], [2.7, 2.7, 13.71], [1.42, 1.93, 14.69], [-6.82, 14.24, 14.69], [-6.82, 11.54, 15.7], [1.42, 4.63, 15.7], [-5.39, 13.48, 16.68], [2.7, 5.39, 16.68], [-8.85, 12.06, 17.66], [3.46, 4.12, 17.66], [0.76, 4.12, 18.67], [-6.15, 12.06, 18.67], [2.7, 2.7, 19.65], [5.39, 5.39, 19.65], [4.12, 4.63, 20.63], [-9.51, 11.54, 20.63], [1.22, 3.4, 21.78], [-6.68, 12.65, 21.66], [2.66, 5.34, 22.59], [-5.4, 13.42, 22.6], [-6.25, 14.67, 23.55], [0.89, 1.46, 23.88], [-7.33, 12.07, 24.83], [1.71, 3.9, 24.64], [-5.64, 15.85, 25.52], [2.18, 2.35, 25.45], [1.08, 1.46, 26.75], [3.11, 3.28, 26.83], [0.83, 9.61, 6.83], [-0.84, 1.18, 6.83], [2.69, 8.09, 7.8], [-0.0, 5.39, 7.82], [-1.29, 4.54, 8.74], [1.29, 6.24, 8.74], [1.27, 8.88, 9.76], [-1.27, 1.9, 9.76], [-2.7, 5.39, 10.73], [-0.0, 2.7, 10.72], [-0.76, 3.95, 11.71], [0.76, 6.83, 11.71], [3.46, 6.82, 12.73], [-3.46, 3.97, 12.73], [-0.0, 5.39, 13.71], [2.7, 8.09, 13.71], [1.42, 7.33, 14.69], [-1.42, 3.46, 14.69], [3.97, 6.15, 15.7], [-3.97, 4.63, 15.7], [-0.0, 2.7, 16.68], [-2.7, 5.39, 16.68], [1.93, 6.66, 17.66], [-1.93, 4.12, 17.66], [0.76, 9.51, 18.67], [-0.76, 1.27, 18.67], [2.7, 8.09, 19.65], [-0.0, 5.39, 19.65], [-1.27, 4.63, 20.63], [1.27, 6.15, 20.63], [1.24, 8.9, 21.81], [-1.2, 1.89, 21.77], [-2.65, 5.44, 22.6], [-0.01, 2.67, 22.8], [-0.86, 3.98, 23.65], [0.82, 6.81, 23.68], [3.62, 6.79, 24.5], [-3.47, 4.05, 24.67], [0.04, 5.42, 25.67], [-2.56, 2.7, 25.46], [1.7, 7.21, 26.46], [-1.31, 3.42, 26.45], [2.45, 4.38, 41.17], [-1.43, 8.27, 40.72], [-1.27, 5.4, 40.44], [0.55, 3.58, 39.09], [-0.4, 9.93, 38.57], [-0.01, 6.84, 38.2], [1.83, 4.99, 36.88], [1.99, 2.15, 36.23], [-1.84, 5.99, 36.1], [1.05, 3.1, 33.65], [-2.78, 6.93, 33.53], [0.06, 6.77, 32.84], [1.98, 4.97, 31.56], [-1.77, 8.58, 31.16], [-1.45, 5.44, 30.73], [0.48, 3.73, 29.4], [3.33, 3.48, 28.81], [-0.5, 7.25, 28.72], [-4.29, 8.43, 41.17], [-8.17, 12.31, 40.72], [-8.01, 9.45, 40.44], [-6.18, 7.63, 39.09], [-7.14, 13.97, 38.57], [-6.75, 10.89, 38.2], [-4.91, 9.04, 36.88], [-4.75, 6.2, 36.23], [-8.58, 10.03, 36.1], [-5.69, 7.14, 33.65], [-9.52, 10.98, 33.53], [-6.66, 10.83, 32.85], [-4.86, 8.92, 31.57], [-8.47, 12.65, 31.15], [-8.1, 9.5, 30.72], [-6.28, 7.61, 29.32], [-3.42, 7.59, 28.82], [-7.14, 11.33, 28.7], [-0.24, 1.69, 41.17], [-4.13, 5.57, 40.72], [1.43, 8.1, 40.44], [3.25, 6.28, 39.09], [-3.09, 7.24, 38.57], [-2.71, 4.15, 38.2], [-0.86, 2.3, 36.88], [4.69, 4.85, 36.23], [0.85, 8.68, 36.1], [3.75, 5.8, 33.65], [-0.09, 9.63, 33.53], [-2.65, 4.07, 32.94], [-0.8, 2.24, 31.56], [-4.48, 5.85, 31.18], [1.39, 8.2, 30.69], [3.27, 6.36, 29.27], [0.79, 0.98, 28.72], [-3.34, 4.69, 28.58], [-1.59, 11.12, 41.17], [-5.48, 15.01, 40.72], [-5.31, 12.14, 40.44], [-3.49, 10.32, 39.09], [-9.83, 11.28, 38.57], [-4.05, 13.58, 38.2], [-2.21, 11.73, 36.88], [-2.05, 8.89, 36.23], [-5.89, 12.73, 36.1], [-2.99, 9.84, 33.65], [-6.83, 13.67, 33.53], [-3.97, 13.54, 32.94], [-2.14, 11.69, 31.59], [-5.75, 15.38, 31.17], [-5.36, 12.35, 30.72], [-3.61, 10.43, 29.42], [-0.86, 10.11, 28.74], [-4.57, 14.24, 28.61]], "relaxed_positions_A": [[-4.56, 9.61, 6.83], [-0.84, 6.58, 6.83], [-2.7, 8.09, 7.8], [-0.0, 10.79, 7.82], [-1.29, 9.93, 8.74], [-4.1, 6.24, 8.74], [-4.12, 8.88, 9.76], [-1.27, 7.3, 9.76], [-2.7, 10.78, 10.73], [-0.0, 8.09, 10.72], [-0.76, 9.35, 11.71], [-4.63, 6.83, 11.71], [-1.93, 6.82, 12.73], [-3.46, 9.36, 12.73], [0.0, 10.78, 13.71], [-2.7, 8.09, 13.71], [-3.97, 7.33, 14.69], [-1.42, 8.85, 14.69], [-1.42, 6.15, 15.7], [-3.97, 10.02, 15.7], [0.0, 8.09, 16.68], [-2.7, 10.78, 16.68], [-3.46, 6.66, 17.66], [-1.93, 9.51, 17.66], [-4.63, 9.51, 18.67], [-0.76, 6.66, 18.67], [-2.7, 8.09, 19.65], [0.0, 10.78, 19.65], [-1.27, 10.02, 20.63], [-4.12, 6.15, 20.63], [-4.15, 8.91, 21.56], [-1.25, 7.4, 21.75], [-2.69, 10.8, 22.57], [0.03, 8.14, 22.74], [-0.84, 9.31, 23.84], [-4.47, 6.93, 23.49], [-1.77, 6.93, 24.94], [-3.45, 9.6, 24.58], [-5.03, 5.83, 25.55], [-2.25, 8.61, 25.44], [-3.46, 8.01, 26.82], [-1.3, 9.73, 26.75], [-4.56, 15.0, 6.83], [-6.23, 6.58, 6.83], [-2.7, 13.48, 7.8], [-5.4, 10.79, 7.82], [-6.68, 9.93, 8.74], [-4.1, 11.63, 8.74], [-4.12, 14.27, 9.76], [-6.66, 7.3, 9.76], [-8.09, 10.78, 10.73], [-5.39, 8.09, 10.72], [-6.15, 9.35, 11.71], [-4.63, 12.22, 11.71], [-1.93, 12.21, 12.73], [-8.85, 9.36, 12.73], [-5.39, 10.78, 13.71], [-2.7, 13.48, 13.71], [-3.97, 12.72, 14.69], [-6.82, 8.85, 14.69], [-1.42, 11.54, 15.7], [-9.36, 10.02, 15.7], [-5.39, 8.09, 16.68], [-8.09, 10.78, 16.68], [-3.46, 12.06, 17.66], [-7.33, 9.51, 17.66], [-4.63, 14.9, 18.67], [-6.15, 6.66, 18.67], [-2.7, 13.48, 19.65], [-5.39, 10.78, 19.65], [-6.66, 10.02, 20.63], [-4.12, 11.54, 20.63], [-4.13, 14.23, 21.64], [-6.62, 7.33, 21.57], [-8.1, 10.76, 22.66], [-5.39, 8.13, 22.56], [-6.15, 9.39, 23.55], [-4.65, 12.18, 23.59], [-1.7, 12.24, 24.33], [-8.99, 9.29, 24.61], [-5.39, 10.69, 25.64], [-2.63, 13.36, 25.37], [-3.67, 12.36, 26.36], [-6.79, 8.7, 26.38], [0.83, 4.21, 6.83], [-6.23, 11.97, 6.83], [2.69, 2.7, 7.8], [5.39, 5.39, 7.82], [4.1, 4.54, 8.74], [-9.5, 11.63, 8.74], [1.27, 3.49, 9.76], [-6.66, 12.69, 9.76], [2.69, 5.39, 10.73], [-5.39, 13.48, 10.72], [-6.15, 14.74, 11.71], [0.76, 1.44, 11.71], [-7.33, 12.21, 12.73], [1.93, 3.97, 12.73], [5.39, 5.39, 13.71], [2.7, 2.7, 13.71], [1.42, 1.93, 14.69], [-6.82, 14.24, 14.69], [-6.82, 11.54, 15.7], [1.42, 4.63, 15.7], [-5.39, 13.48, 16.68], [2.7, 5.39, 16.68], [-8.85, 12.06, 17.66], [3.46, 4.12, 17.66], [0.76, 4.12, 18.67], [-6.15, 12.06, 18.67], [2.7, 2.7, 19.65], [5.39, 5.39, 19.65], [4.12, 4.63, 20.63], [-9.51, 11.54, 20.63], [1.2, 3.41, 21.71], [-6.66, 12.66, 21.61], [2.63, 5.32, 22.63], [-5.4, 13.43, 22.59], [-6.27, 14.66, 23.54], [0.9, 1.48, 23.79], [-7.34, 12.01, 24.82], [1.69, 3.93, 24.62], [-5.67, 15.87, 25.53], [2.19, 2.36, 25.39], [1.08, 1.49, 26.74], [3.13, 3.31, 26.79], [0.83, 9.61, 6.83], [-0.84, 1.18, 6.83], [2.69, 8.09, 7.8], [-0.0, 5.39, 7.82], [-1.29, 4.54, 8.74], [1.29, 6.24, 8.74], [1.27, 8.88, 9.76], [-1.27, 1.9, 9.76], [-2.7, 5.39, 10.73], [-0.0, 2.7, 10.72], [-0.76, 3.95, 11.71], [0.76, 6.83, 11.71], [3.46, 6.82, 12.73], [-3.46, 3.97, 12.73], [0.0, 5.39, 13.71], [2.7, 8.09, 13.71], [1.42, 7.33, 14.69], [-1.42, 3.46, 14.69], [3.97, 6.15, 15.7], [-3.97, 4.63, 15.7], [0.0, 2.7, 16.68], [-2.7, 5.39, 16.68], [1.93, 6.66, 17.66], [-1.93, 4.12, 17.66], [0.76, 9.51, 18.67], [-0.76, 1.27, 18.67], [2.7, 8.09, 19.65], [0.0, 5.39, 19.65], [-1.27, 4.63, 20.63], [1.27, 6.15, 20.63], [1.25, 8.92, 21.73], [-1.21, 1.88, 21.69], [-2.63, 5.46, 22.65], [-0.03, 2.67, 22.74], [-0.85, 3.99, 23.61], [0.79, 6.81, 23.64], [3.63, 6.82, 24.4], [-3.51, 4.04, 24.59], [0.03, 5.43, 25.7], [-2.58, 2.71, 25.39], [1.73, 7.19, 26.4], [-1.35, 3.43, 26.4], [2.46, 4.37, 41.17], [-1.42, 8.25, 40.73], [-1.26, 5.39, 40.44], [0.56, 3.57, 39.1], [-0.39, 9.91, 38.57], [0.0, 6.83, 38.21], [1.84, 4.98, 36.89], [2.0, 2.14, 36.23], [-1.83, 5.97, 36.11], [1.06, 3.08, 33.66], [-2.77, 6.91, 33.53], [0.07, 6.76, 32.86], [1.96, 4.98, 31.56], [-1.76, 8.57, 31.16], [-1.4, 5.4, 30.76], [0.5, 3.72, 29.4], [3.33, 3.47, 28.75], [-0.49, 7.22, 28.72], [-4.28, 8.41, 41.17], [-8.16, 12.29, 40.73], [-8.0, 9.43, 40.44], [-6.18, 7.61, 39.1], [-7.13, 13.96, 38.57], [-6.74, 10.87, 38.21], [-4.9, 9.02, 36.89], [-4.74, 6.18, 36.23], [-8.57, 10.01, 36.11], [-5.68, 7.13, 33.66], [-9.51, 10.96, 33.53], [-6.65, 10.82, 32.86], [-4.87, 8.92, 31.55], [-8.47, 12.63, 31.15], [-8.06, 9.45, 30.73], [-6.26, 7.57, 29.31], [-3.42, 7.59, 28.76], [-7.13, 11.31, 28.71], [-0.24, 1.67, 41.17], [-4.12, 5.55, 40.73], [1.44, 8.08, 40.44], [3.26, 6.26, 39.1], [-3.08, 7.22, 38.57], [-2.7, 4.13, 38.21], [-0.85, 2.28, 36.89], [4.7, 4.83, 36.23], [0.86, 8.66, 36.11], [3.76, 5.78, 33.66], [-0.08, 9.61, 33.53], [-2.64, 4.05, 32.94], [-0.81, 2.24, 31.55], [-4.48, 5.83, 31.15], [1.42, 8.16, 30.7], [3.29, 6.33, 29.28], [0.79, 0.99, 28.68], [-3.32, 4.68, 28.59], [-1.58, 11.11, 41.17], [-5.47, 14.99, 40.73], [-5.3, 12.13, 40.44], [-3.48, 10.31, 39.1], [-9.82, 11.26, 38.57], [-4.04, 13.57, 38.21], [-2.2, 11.72, 36.89], [-2.04, 8.88, 36.23], [-5.88, 12.71, 36.11], [-2.98, 9.82, 33.66], [-6.82, 13.65, 33.53], [-3.96, 13.52, 32.95], [-2.14, 11.7, 31.58], [-5.74, 15.37, 31.15], [-5.32, 12.3, 30.74], [-3.6, 10.42, 29.41], [-0.87, 10.09, 28.7], [-4.55, 14.23, 28.61]], "largest_force_eV_per_A": 0.04}, "run_times": ["structure search with the learned potential PET-MAD and D3 (240 atoms): 512 s on 16 vCPUs (AMD EPYC).", "r²SCAN+rVV10 potentials and edges of a bulk crystal in our DFT code (12 atoms): 10 s on 16 vCPUs (Intel Xeon).", "HSE06 band edges of a bulk crystal in our DFT code (12 atoms): 11 s on 16 vCPUs (AMD EPYC).", "r²SCAN+rVV10 relaxation of a slab in our DFT code, 3 runs (72 to 240 atoms): 132 to 1,412 s each on 16 vCPUs (AMD EPYC, Intel Xeon).", "r²SCAN+rVV10 single point of a slab in our DFT code (240 atoms): 360 s on 60 vCPUs (Intel Xeon).", "r²SCAN+rVV10 single point of a slab in our DFT code, 2 runs (72 to 168 atoms): 125 to 221 s each on 16 vCPUs (AMD EPYC)."]}